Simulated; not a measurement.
{"material": "amorphous Al₅₈La₃₃Si₉ oxide", "family": "silicate, aluminate and oxynitride glasses", "design": {"Al": 58, "Mg": 0, "Sr": 0, "La": 33, "Y": 0, "Sc": 0, "Ta": 0, "Ti": 0, "nitrogen": 0}, "nominal_atomic_percent": {"Al": 22.79, "La": 12.97, "Si": 3.54, "O": 60.71}, "method": "One small cell of this glass, which a learned potential quenched from the melt. r²SCAN in the DFT code relaxed the atoms without spin, in a cell whose volume the potential had set, and HSE06 was run on the result. A gap lies between a cell's highest filled and lowest empty levels at Γ, so tail and defect states count. The formation energy is from the elements' crystals and O₂ and N₂ molecules, with no correction. The quench is many orders of magnitude faster than any real melt's, and the glass has no hydrogen or pores, so a deposited film may be denser or lighter. This composition may crystallise or unmix when it is really melted.", "check_against_measurements": "None of these values has been checked against measurements.", "atoms_in_the_cell": {"Al": 18, "La": 10, "O": 48, "Si": 3}, "shows_crystalline_order": false, "formation_energy_ev_per_atom": -3.325, "r2scan_gap_ev": 4.472, "hse06_gap_ev": 5.595, "relaxation": {"converged": true, "steps": 7, "energy_change_ev": -0.074, "largest_force_left_ev_per_angstrom": 0.045}, "structure_from_the_learned_potential": {"cubic_cell_side_angstrom": 10.284, "positions_angstrom": {"Al": [[6.322, 5.263, 0.731], [0.255, 1.735, 0.923], [5.57, 7.903, 1.895], [5.831, 2.103, 6.836], [2.468, 6.576, 2.283], [4.169, 0.041, 8.346], [7.022, 7.151, 7.592], [0.078, 0.777, 5.912], [9.102, 0.707, 8.846], [10.054, 9.67, 3.237], [6.436, 7.612, 4.691], [9.431, 4.433, 0.955], [7.88, 1.621, 4.163], [1.176, 9.14, 8.221], [6.021, 4.6, 8.014], [3.219, 2.415, 10.061], [6.57, 9.153, 9.632], [5.736, 0.042, 2.623]], "La": [[2.275, 5.787, 9.381], [3.1, 10.246, 4.949], [2.506, 9.655, 1.24], [1.161, 7.14, 5.75], [9.3, 3.842, 7.942], [0.349, 4.091, 4.024], [2.767, 3.407, 6.503], [9.532, 7.582, 0.15], [6.514, 2.173, 0.207], [6.238, 4.293, 4.436]], "O": [[0.949, 9.636, 6.531], [5.167, 3.805, 6.608], [3.808, 3.64, 3.834], [5.478, 4.722, 2.208], [1.906, 1.527, 0.457], [2.605, 3.542, 8.867], [6.007, 8.767, 3.449], [2.663, 9.654, 8.939], [9.584, 6.254, 4.681], [7.527, 0.32, 9.467], [4.322, 1.101, 6.873], [3.881, 7.597, 2.039], [10.206, 5.162, 9.83], [1.509, 7.37, 0.981], [3.561, 8.238, 6.158], [1.843, 6.087, 3.818], [7.256, 7.998, 6.116], [4.167, 2.787, 1.223], [5.128, 6.452, 5.09], [6.585, 1.73, 5.337], [7.268, 6.434, 3.655], [5.35, 9.109, 8.449], [9.085, 8.242, 2.825], [6.971, 1.254, 2.671], [9.39, 5.763, 2.126], [10.152, 9.661, 9.251], [4.039, 0.299, 2.871], [0.023, 3.205, 1.834], [5.321, 6.472, 7.663], [9.265, 0.475, 4.474], [1.405, 1.783, 5.296], [0.044, 0.213, 1.745], [7.738, 4.217, 0.615], [6.629, 6.935, 0.963], [3.017, 5.803, 6.808], [4.486, 1.351, 9.478], [5.415, 4.653, 9.656], [7.567, 5.415, 7.59], [9.464, 2.127, 9.853], [0.972, 7.389, 8.269], [0.638, 4.427, 6.406], [8.427, 3.301, 4.209], [9.434, 1.406, 7.253], [5.823, 9.476, 1.005], [1.381, 9.197, 3.766], [6.838, 2.825, 8.131], [7.691, 7.905, 9.019], [2.879, 4.998, 1.555]], "Si": [[4.259, 6.796, 6.446], [8.845, 6.712, 3.34], [3.976, 3.999, 2.265]]}}, "structure_relaxed_by_dft": {"cubic_cell_side_angstrom": 10.284, "positions_angstrom": {"Al": [[6.318, 5.266, 0.717], [0.237, 1.731, 0.887], [5.571, 7.9, 1.925], [5.819, 2.115, 6.846], [2.469, 6.592, 2.31], [4.186, 0.033, 8.334], [7.001, 7.181, 7.602], [0.072, 0.75, 5.92], [9.098, 0.712, 8.838], [10.066, 9.674, 3.222], [6.45, 7.609, 4.71], [9.435, 4.431, 0.948], [7.883, 1.608, 4.187], [1.183, 9.128, 8.206], [6.003, 4.612, 8.016], [3.22, 2.402, 10.048], [6.576, 9.152, 9.642], [5.739, 0.049, 2.635]], "La": [[2.349, 5.787, 9.389], [3.094, 10.222, 4.945], [2.531, 9.679, 1.238], [1.131, 7.096, 5.774], [9.28, 3.858, 7.929], [0.351, 4.072, 4.012], [2.773, 3.408, 6.475], [9.592, 7.581, 0.108], [6.515, 2.185, 0.212], [6.233, 4.291, 4.441]], "O": [[0.912, 9.583, 6.514], [5.162, 3.821, 6.604], [3.795, 3.647, 3.826], [5.494, 4.68, 2.192], [1.88, 1.516, 0.398], [2.632, 3.539, 8.84], [6.008, 8.777, 3.479], [2.681, 9.632, 8.899], [9.564, 6.215, 4.684], [7.532, 0.323, 9.494], [4.304, 1.125, 6.879], [3.884, 7.617, 2.101], [10.22, 5.169, 9.826], [1.536, 7.382, 0.984], [3.537, 8.227, 6.174], [1.839, 6.068, 3.831], [7.258, 8.027, 6.131], [4.137, 2.775, 1.226], [5.134, 6.458, 5.114], [6.577, 1.765, 5.343], [7.268, 6.447, 3.64], [5.391, 9.119, 8.427], [9.11, 8.23, 2.848], [6.984, 1.256, 2.681], [9.403, 5.766, 2.121], [10.169, 9.676, 9.235], [4.042, 0.313, 2.883], [0.025, 3.197, 1.822], [5.294, 6.501, 7.692], [9.277, 0.466, 4.468], [1.401, 1.763, 5.322], [0.033, 0.208, 1.721], [7.746, 4.235, 0.573], [6.594, 6.936, 0.954], [3.009, 5.803, 6.817], [4.49, 1.321, 9.499], [5.385, 4.653, 9.658], [7.543, 5.435, 7.58], [9.43, 2.143, 9.839], [0.963, 7.376, 8.311], [0.636, 4.449, 6.416], [8.433, 3.288, 4.223], [9.424, 1.409, 7.242], [5.81, 9.472, 1.017], [1.407, 9.203, 3.705], [6.821, 2.839, 8.144], [7.699, 7.898, 9.039], [2.903, 5.024, 1.552]], "Si": [[4.249, 6.801, 6.459], [8.849, 6.701, 3.337], [3.978, 3.999, 2.257]]}}, "run_times": ["a learned potential's quench at 7 K/ps in LAMMPS, 4 melts to a run, 4 runs (397 to 402 atoms): 3,218 to 4,035 s each on 4 vCPUs (AMD EPYC).", "a learned potential's quench of 6 small cells in LAMMPS (79 atoms): 164 s on 4 vCPUs (AMD EPYC).", "r²SCAN relaxation, 6 runs (79 to 81 atoms): 38 to 178 s each on 16 vCPUs (Intel Xeon).", "r²SCAN single point, 6 runs (79 to 81 atoms): 9 to 16 s each on 16 vCPUs (Intel Xeon).", "HSE06 single point, 6 runs (79 to 81 atoms): 18 to 21 s each on 16 vCPUs (Intel Xeon)."]}